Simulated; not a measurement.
{"material": "P4/mmm FePt(001) on Fm-3m GeTe(100)", "family": "metals on semiconductors and insulators", "design": {"substrate": "GeTe Fm-3m", "film": "FePt", "fit": 1}, "method": "One abrupt interface between two stoichiometric slabs in vacuum, at 0 K, with the film strained to the substrate. Indices are on the axes of each space group's standard setting. Each crystal was relaxed beforehand in r²SCAN+rVV10 in VASP. The learned potential PET-MAD ranked its faces and endings, and with D3 chose the arrangement, and but for magnetic metals and some other magnets set the film's thinning and inner displacements and each slab's far face, which DFT holds as they are. r²SCAN+rVV10 in our DFT code (PAW, 480 eV, dipole correction) relaxed up to 6 Å on each side of the interface, and the same atoms of each slab alone, for up to three pairs of endings. The values are those of the pair with the highest work of separation less the cost of its two cuts, which is the potential's less what the bare slabs gain in DFT. Band edges are those of the unstrained bulk crystals in HSE06, plus any spin–orbit shift from r²SCAN in VASP, lined up by the atoms' potentials in each slab's middle, and followed to the interface along any field there.", "check_against_measurements": {"summary": "The barriers were compared with published measurements on 249 pairs, whatever face was measured and with a pair's two barriers related by its measured gap, and were 0.45 eV off for electrons and 0.53 for holes (root mean square), with the largest misses on wide gaps. Their differences between two substrates under one metal beat predicting none, though for electrons only narrowly without the gaps of over 5 eV, but those between two metals on one substrate didn't: they were 0.44 eV off against 0.38, though 70% of those measured at 0.2 eV or more had the right sign. The works were compared with those of 62 pairs, mostly from liquid drops on ceramics or glass and then raised by 28% (the median by which the solid metals' calculated surface energies exceed their liquids' measured surface tensions), and were 0.76 J/m² too high on average, most of all on nitrides, SiC and diamond, and their differences were worse than predicting none (1.04 against 0.54 J/m²). The dipole is unchecked. Where two metals' barriers were calculated to differ by 0.65 eV or more, the measured difference was typically a third of that, so a ranking of metals is the calculation's, and may not hold in real contacts. The 25 electron barriers that were calculated at 0.6 eV or less, with 1.5 eV or more for holes, were 0.5 eV too low on average. About a fifth of the library was added after this comparison: most of its magnets, ordered alloys and semimetals, every crystal of over 24 atoms, and those with Pr, Nd or a noble gas. Eleven electron barriers with those metals, seven of them Cr's, were then 0.77 eV off, or 0.43 without Cr on BN, which was 2.2 eV too low. Three more were stopped unfinished.", "properties": {"electron barrier": {"bar": "missed, with an error in a change of substrate of 0.63 eV, against a bar of 0.40 and 1.31 for predicting no change", "least_change_taken_as_resolved": "0.65 eV"}, "hole barrier": {"bar": "missed, with an error in a change of substrate of 0.80 eV, against a bar of 0.40 and 1.71 for predicting no change", "least_change_taken_as_resolved": "0.8 eV"}}, "failed": {"a barrier's change between two metals on one substrate": "an error of 0.44 eV, against a bar of 0.40 and 0.38 for predicting no change", "work of separation": "an error in a change of 1.04 J/m², against a bar of 0.45 and 0.54 for predicting no change"}}, "known_limit": "Against measurements of liquid metals on crystals with a gap, this method's works of separation did worse than predicting no change. They are those of ideal, clean faces, and can be many times the measured ones, above all on diamond, SiC and nitrides. Our DFT code often warns that a k-mesh, which is shifted off Γ, lacks the crystal's symmetry. For 107 bulk crystals with that warning, the HSE06 gaps were within 0.1 eV of VASP's. Its effect on the slabs is untested.", "warnings": ["Spin–orbit coupling may close or invert GeTe's gap, which these edges don't allow for, so they may be out by a few tenths of an eV.", "Nothing tests how far the two crystals would react in time, or whether this interface could be grown. Other faces, endings or oxygen contents can give very different values."], "caution": "Some of these results are doubtful; see the notes after them.", "substrate": {"formula": "GeTe", "space_group": "Fm-3m", "lattice_lengths_A": [5.945, 5.945, 5.945], "face": "(100)", "cells_in_the_ending": 1, "outer_planes_before_relaxing": "GeTe, GeTe at 3.0 Å", "on_the_relaxed_bare_face": "each element's outermost atom lies at a depth of 0.0 Å for Te and 0.2 Å for Ge", "hse06_gap_eV": 0.28, "r2scan_rvv10_gap_without_spin_orbit_coupling_eV": 0.12, "spin_orbit_coupling_included": true, "bare_ionisation_energy_eV": 4.3, "bare_electron_affinity_eV": 4.02}, "film": {"formula": "FePt", "space_group": "P4/mmm", "lattice_lengths_A": [2.727, 2.727, 3.709], "face": "(001)", "cells_in_the_ending": 1, "outer_planes_before_relaxing": "Fe, Pt at 1.9 Å", "on_the_relaxed_bare_face": "each element's outermost atom lies at a depth of 0.0 Å for Fe and 1.9 Å for Pt", "note": "The lattice lengths are the unstrained crystal's, and the bare levels the strained film's.", "bare_work_function_eV": 4.63}, "fit": "5 cells of FePt(001) on 2 of GeTe(100), with [2-10] along [001], in 35.3 Å² and 72 atoms; the film is strained by −2.5% and −2.5% in the plane and +2.8% along its normal", "values": {"electron_barrier_eV": 0.7, "hole_barrier_eV": -0.42, "work_of_separation_J_per_m2": 2.34, "shortest_distance_across_A": 2.49, "interface_dipole_eV": -0.09}, "standard_errors": {"electron_barrier_eV": 0.42, "hole_barrier_eV": 0.42, "interface_dipole_eV": 0.42}, "definitions": {"electron_barrier_eV": "The substrate's conduction edge less the Fermi level.", "hole_barrier_eV": "The Fermi level less the substrate's valence edge.", "work_of_separation_J_per_m2": "The energy to part the interface into two relaxed slabs, with the film still strained.", "shortest_distance_across_A": "The shortest distance between an atom of the substrate and one of the film.", "interface_dipole_eV": "How far joining raises the film's levels against the substrate's, from where a common vacuum level puts them.", "standard_errors": "Rough allowances for tied endings, a field in a slab, charge in r²SCAN's bands or a semimetal's gap on the k-mesh. They aren't statistical, and leave out the method's own error."}, "search": ["the learned potential PET-MAD, with D3's dispersion, relaxed 32 placings of 2 pairs of endings, and has a work of separation of 3.77 J/m² for this one", "GeTe ends, before relaxing and in one cell of its face, in GeTe, GeTe at 3.0 Å", "FePt ends, before relaxing and in one cell of its face, in Fe, Pt at 1.9 Å", "the potential has no spin, and was given Cr in place of Fe", "in the search, ferromagnetic FePt kept its bulk's structure throughout"], "other_endings": [], "bonding": "shortest distance across 2.49 Å (Fe–Ge, the film's atom first); contacts within 1.17 times their covalent radii and 0.7 Å of both atoms' shortest: Fe–Ge 11.3 per nm² at 2.49–2.57 Å, Fe–Te 22.6 per nm² at 2.57–3.02 Å", "structure": {"cell_A": [[4.204, 4.204, 0.0], [-4.204, 4.204, 0.0], [0.0, 0.0, 50.4]], "symbols": "Ge Te Ge Te Ge Te Ge Te Ge Te Ge Te Ge Te Ge Te Ge Te Ge Te Ge Te Ge Te Ge Te Ge Te Ge Te Ge Te Pt Fe Pt Fe Pt Fe Pt Fe Pt Fe Pt Fe Pt Fe Pt Fe Pt Fe Pt Fe Pt Fe Pt Fe Pt Fe Pt Fe Pt Fe Pt Fe Pt Fe Pt Fe Pt Fe Pt Fe", "substrate_atoms": 32, "positions_from_the_learned_potential_A": [[2.1, 2.27, 7.21], [0.0, 8.29, 7.03], [-0.0, 0.09, 9.87], [-2.1, 6.2, 9.99], [2.1, 2.1, 13.01], [0.0, 0.0, 13.01], [0.0, 0.0, 15.98], [2.1, 2.1, 15.98], [2.1, 2.1, 18.95], [0.0, 0.0, 18.95], [0.0, 0.0, 21.93], [2.1, 2.1, 21.93], [1.87, 2.75, 25.56], [4.08, 4.26, 24.81], [1.33, 6.37, 28.13], [-1.28, 4.7, 28.12], [-2.1, 2.27, 7.21], [0.0, 4.08, 7.03], [-0.0, 4.3, 9.87], [2.1, 6.2, 9.99], [2.1, 6.31, 13.01], [0.0, 4.2, 13.01], [-0.0, 4.2, 15.98], [2.1, 6.31, 15.98], [2.1, 6.31, 18.95], [-0.0, 4.2, 18.95], [-0.0, 4.2, 21.93], [2.1, 6.31, 21.93], [1.66, 6.47, 25.34], [-0.07, 4.41, 24.76], [1.58, 3.61, 28.14], [-0.06, 1.15, 28.14], [1.01, 3.74, 43.37], [0.17, 5.43, 41.46], [1.01, 3.74, 39.56], [0.17, 5.43, 37.65], [1.01, 3.74, 35.74], [0.17, 5.43, 33.84], [1.01, 3.74, 31.93], [0.17, 5.43, 30.03], [-0.67, 7.11, 43.37], [2.69, 4.59, 41.46], [-0.67, 7.11, 39.56], [2.69, 4.59, 37.65], [-0.67, 7.11, 35.74], [2.69, 4.59, 33.84], [-0.67, 7.11, 31.93], [2.69, 4.59, 30.03], [0.17, 1.22, 43.37], [-0.67, 2.9, 41.46], [0.17, 1.22, 39.56], [-0.67, 2.9, 37.65], [0.17, 1.22, 35.74], [-0.67, 2.9, 33.84], [0.17, 1.22, 31.93], [-0.67, 2.9, 30.03], [-1.51, 4.59, 43.37], [1.85, 2.06, 41.46], [-1.51, 4.59, 39.56], [1.85, 2.06, 37.65], [-1.51, 4.59, 35.74], [1.85, 2.06, 33.84], [-1.51, 4.59, 31.93], [1.85, 2.06, 30.03], [1.85, 6.27, 43.37], [-3.2, 3.74, 41.46], [1.85, 6.27, 39.56], [-3.2, 3.74, 37.65], [1.85, 6.27, 35.74], [-3.2, 3.74, 33.84], [1.85, 6.27, 31.93], [-3.2, 3.74, 30.03]], "relaxed_positions_A": [[2.1, 2.27, 7.21], [0.0, 8.29, 7.03], [-0.0, 0.09, 9.87], [-2.1, 6.2, 9.99], [2.1, 2.1, 13.01], [0.0, 0.0, 13.01], [0.0, 0.0, 15.98], [2.1, 2.1, 15.98], [2.1, 2.1, 18.95], [0.0, 0.0, 18.95], [0.0, 0.0, 21.93], [2.1, 2.1, 21.93], [1.89, 2.74, 25.53], [4.07, 4.29, 24.77], [1.42, 6.46, 28.11], [-1.11, 4.81, 28.11], [-2.1, 2.27, 7.21], [0.0, 4.08, 7.03], [-0.0, 4.3, 9.87], [2.1, 6.2, 9.99], [2.1, 6.31, 13.01], [0.0, 4.2, 13.01], [0.0, 4.2, 15.98], [2.1, 6.31, 15.98], [2.1, 6.31, 18.95], [0.0, 4.2, 18.95], [0.0, 4.2, 21.93], [2.1, 6.31, 21.93], [1.65, 6.48, 25.28], [-0.11, 4.37, 24.73], [1.57, 3.56, 28.15], [-0.13, 1.07, 28.15], [1.04, 3.76, 43.47], [0.2, 5.44, 41.56], [1.04, 3.76, 39.66], [0.2, 5.44, 37.75], [1.04, 3.76, 35.84], [0.2, 5.45, 33.94], [1.05, 3.75, 32.05], [0.28, 5.45, 30.18], [-0.64, 7.13, 43.47], [2.73, 4.6, 41.56], [-0.64, 7.13, 39.66], [2.73, 4.6, 37.75], [-0.64, 7.13, 35.84], [2.73, 4.6, 33.94], [-0.63, 7.13, 31.99], [2.66, 4.6, 30.18], [0.2, 1.24, 43.47], [-0.64, 2.92, 41.56], [0.2, 1.24, 39.66], [-0.64, 2.92, 37.75], [0.2, 1.24, 35.84], [-0.64, 2.92, 33.94], [0.2, 1.24, 32.02], [-0.64, 2.93, 30.1], [-1.48, 4.6, 43.47], [1.89, 2.08, 41.56], [-1.48, 4.6, 39.66], [1.89, 2.08, 37.75], [-1.48, 4.6, 35.84], [1.9, 2.07, 33.93], [-1.47, 4.6, 32.02], [1.86, 2.06, 30.12], [1.89, 6.28, 43.47], [-3.16, 3.76, 41.56], [1.89, 6.28, 39.66], [-3.16, 3.76, 37.75], [1.89, 6.28, 35.84], [-3.17, 3.77, 33.94], [1.89, 6.3, 32.06], [-3.12, 3.77, 30.11]], "largest_force_eV_per_A": 0.055}, "notes_on_the_results": {"warnings": ["The Fermi level has reached r²SCAN's own valence band, whose carriers hold it back, so the barriers are less sure. The edges are read just behind the relaxed atoms.", "A negative barrier's size isn't reliable, since the edges were corrected after the charge had settled, and the k-mesh misses the band's extremum. It means that there is little or no barrier, and that the other is about the gap.", "The joined cell has rearranged, moving an atom of Ge in GeTe by 2.4 Å, and another search could end elsewhere."]}, "run_times": ["structure search with the learned potential PET-MAD and D3 (72 atoms): 200 s on 16 vCPUs (AMD EPYC).", "r²SCAN+rVV10 potentials and edges of a bulk crystal in our DFT code (2 atoms): 3 s on 16 vCPUs (AMD EPYC).", "HSE06 band edges of a bulk crystal in our DFT code (2 atoms): 5 s on 16 vCPUs (AMD EPYC).", "r²SCAN+rVV10 relaxation of a slab in our DFT code, 3 runs (32 to 72 atoms): 146 to 2,387 s each on 16 vCPUs (AMD EPYC, Intel Xeon).", "r²SCAN+rVV10 single point of a slab in our DFT code (72 atoms): 438 s on 60 vCPUs (Intel Xeon).", "r²SCAN+rVV10 single point of a slab in our DFT code, 2 runs (32 to 40 atoms): 35 to 184 s each on 16 vCPUs (AMD EPYC, Intel Xeon)."]}